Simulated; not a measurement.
{"material": "P6/mmm TaB₂(10-12) on Fm-3m SrTe(100)", "family": "metals on semiconductors and insulators", "design": {"substrate": "SrTe", "film": "TaB2", "fit": 1}, "method": "One abrupt interface between two stoichiometric slabs in vacuum, at 0 K, with the film strained to the substrate. Each crystal was relaxed beforehand in r²SCAN+rVV10 in VASP. The learned potential PET-MAD ranked its faces and endings, and with D3 chose the arrangement, and but for a ferromagnet set the film's thinning and inner displacements and each slab's far face, which DFT holds as they are. r²SCAN+rVV10 in our DFT code (PAW, 480 eV, dipole correction) relaxed up to 6 Å on each side of the interface, and the same atoms of each slab alone, for up to three pairs of endings. The values are those of the pair with the highest work of separation less what its two cuts cost in the potential. Band edges are those of the unstrained bulk crystals in HSE06, plus any spin–orbit shift from r²SCAN in VASP, lined up by the atoms' potentials in each slab's middle, and followed to the interface along any field there.", "check_against_measurements": {"summary": "The barriers were compared with published measurements on 249 pairs, whatever face was measured and with a pair's two barriers related by its measured gap, and were 0.45 eV off for electrons and 0.53 for holes (root mean square), with the largest misses on wide gaps. Their differences between two substrates under one metal beat predicting none, though for electrons only narrowly without the gaps of over 5 eV, but those between two metals on one substrate didn't: they were 0.44 eV off against 0.38, though 70% of those measured at 0.2 eV or more had the right sign. The works were compared with those of 62 pairs, mostly from liquid drops on ceramics or glass and then raised by 28% (the median by which the solid metals' calculated surface energies exceed their liquids' measured surface tensions), and were 0.76 J/m² too high on average, most of all on nitrides, SiC and diamond, and their differences were worse than predicting none (1.04 against 0.54 J/m²). The dipole is unchecked. Where two metals' barriers were calculated to differ by 0.65 eV or more, the measured difference was typically a third of that, so a ranking of metals is the calculation's, and may not hold in real contacts. The 25 electron barriers that were calculated at 0.6 eV or less, with 1.5 eV or more for holes, were 0.5 eV too low on average. About a fifth of the library was added after this comparison: most of its magnets, ordered alloys and semimetals, every crystal of over 24 atoms, and those with Pr, Nd or a noble gas. Eleven electron barriers with those metals, seven of them Cr's, were then 0.77 eV off, or 0.43 without Cr on BN, which was 2.2 eV too low. Three more were stopped unfinished.", "properties": {"electron barrier": {"bar": "missed, with an error in a change of substrate of 0.63 eV, against a bar of 0.40 and 1.31 for predicting no change", "least_change_taken_as_resolved": "0.65 eV"}, "hole barrier": {"bar": "missed, with an error in a change of substrate of 0.80 eV, against a bar of 0.40 and 1.71 for predicting no change", "least_change_taken_as_resolved": "0.8 eV"}}, "failed": {"a barrier's change between two metals on one substrate": "an error of 0.44 eV, against a bar of 0.40 and 0.38 for predicting no change", "work of separation": "an error in a change of 1.04 J/m², against a bar of 0.45 and 0.54 for predicting no change"}}, "known_limit": "Against measurements of liquid metals on crystals with a gap, this method's works of separation did worse than predicting no change. They are those of ideal, clean faces, and can be many times the measured ones, above all on diamond, SiC and nitrides. Where a line on other endings gives only their values, their warnings weren't printed. Such an ending may have a field, charge in its bands, next to no gap or rearranged atoms, as about half of those in a test of junctions did. Our DFT code often warns that a k-mesh, which is shifted off Γ, lacks the crystal's symmetry. For 107 bulk crystals with that warning, the HSE06 gaps were within 0.1 eV of VASP's. Its effect on the slabs is untested.", "warnings": ["Nothing tests whether the two crystals would react, or whether this interface could be grown. Other faces, endings or oxygen contents can give very different values."], "substrate": {"formula": "SrTe", "space_group": "Fm-3m", "lattice_lengths_A": [6.679, 6.679, 6.679], "face": "(100)", "cells_in_the_ending": 1, "outer_planes_before_relaxing": "SrTe, SrTe at 3.3 Å", "hse06_gap_eV": 2.2, "spin_orbit_coupling_included": true, "bare_ionisation_energy_eV": 4.61, "bare_electron_affinity_eV": 2.42}, "film": {"formula": "TaB2", "space_group": "P6/mmm", "lattice_lengths_A": [3.082, 3.082, 3.31], "face": "(10-12)", "cells_in_the_ending": 1, "outer_planes_before_relaxing": "Ta, B at 0.5 Å, B at 0.9 Å, Ta at 1.4 Å", "bare_work_function_eV": 4.21}, "fit": "5 cells of TaB₂(10-12) on 4 of SrTe(100), with [4-2-2-3] along [001], in 89.2 Å² and 168 atoms; the film is strained by −3.1% and −4.9% in the plane and +2.0% along its normal", "values": {"electron_barrier_eV": 0.59, "hole_barrier_eV": 1.61, "work_of_separation_J_per_m2": 1.34, "shortest_distance_across_A": 2.79, "interface_dipole_eV": 1.2}, "standard_errors": {}, "definitions": {"electron_barrier_eV": "The substrate's conduction edge less the Fermi level.", "hole_barrier_eV": "The Fermi level less the substrate's valence edge.", "work_of_separation_J_per_m2": "The energy to part the interface into two relaxed slabs, with the film still strained.", "shortest_distance_across_A": "The shortest distance between an atom of the substrate and one of the film.", "interface_dipole_eV": "How far joining raises the film's levels against the substrate's, from where a common vacuum level puts them."}, "search": ["the learned potential PET-MAD, with D3's dispersion, relaxed 32 placings of 2 pairs of endings, and has a work of separation of 1.35 J/m² for this one", "SrTe ends, before relaxing and in one cell of its face, in SrTe, SrTe at 3.3 Å", "TaB₂ ends, before relaxing and in one cell of its face, in Ta, B at 0.5 Å, B at 0.9 Å, Ta at 1.4 Å"], "other_endings": ["in the same DFT with TaB₂ ending in B, B at 0.5 Å, Ta at 0.9 Å, B at 1.4 Å, which ranks 0.63 J/m² behind: electron barrier 0.89 eV, hole barrier 1.31 eV, dipole +1.77 eV and work of separation 0.71 J/m²"], "bonding": "shortest distance across 2.79 Å (Ta–Te, the film's atom first); contacts within 1.17 times their covalent radii and 0.7 Å of both atoms' shortest: Ta–Te 6.7 per nm² at 2.79–3.17 Å, B–Sr 5.6 per nm² at 2.91–3.24 Å, Ta–Sr 4.5 per nm² at 3.19–3.52 Å", "structure": {"cell_A": [[4.723, 4.723, 0.0], [-9.446, 9.446, 0.0], [0.0, 0.0, 43.2]], "symbols": "Sr Te Sr Te Sr Te Sr Te Sr Te Sr Te Sr Te Sr Te Sr Te Sr Te Sr Te Sr Te Sr Te Sr Te Sr Te Sr Te Sr Te Sr Te Sr Te Sr Te Sr Te Sr Te Sr Te Sr Te B B Ta B B Ta B B Ta B B Ta B B Ta B B Ta B B Ta B B Ta B B Ta B B Ta B B Ta B B Ta B B Ta B B Ta B B Ta B B Ta B B Ta B B Ta B B Ta B B Ta B B Ta B B Ta B B Ta B B Ta B B Ta B B Ta B B Ta B B Ta B B Ta B B Ta B B Ta B B Ta B B Ta B B Ta B B Ta B B Ta B B Ta B B Ta B B Ta B B Ta", "substrate_atoms": 48, "positions_from_the_learned_potential_A": [[-2.36, 7.09, 6.78], [-4.72, 4.73, 6.65], [-4.72, 4.73, 9.99], [-2.36, 7.09, 10.03], [-2.36, 7.08, 13.34], [-4.72, 4.72, 13.34], [0.0, 9.45, 16.68], [-2.36, 7.08, 16.68], [-2.48, 6.97, 19.96], [-0.11, 9.34, 19.92], [-0.43, 9.08, 23.1], [-2.82, 6.84, 23.25], [-7.08, 7.09, 6.78], [-4.72, 9.45, 6.65], [-4.72, 9.45, 9.99], [-7.08, 7.09, 10.03], [-7.08, 7.08, 13.34], [-4.72, 9.45, 13.34], [-4.72, 9.45, 16.68], [-7.08, 7.08, 16.68], [-6.96, 7.22, 19.98], [-4.62, 9.58, 19.97], [-4.38, 9.95, 23.18], [-6.5, 7.37, 23.64], [-7.08, 11.81, 6.78], [-9.44, 9.45, 6.65], [-9.44, 9.45, 9.99], [2.36, 2.37, 10.03], [2.36, 2.36, 13.34], [0.0, 0.0, 13.34], [0.0, 0.0, 16.68], [2.36, 2.36, 16.68], [2.36, 2.42, 19.93], [-9.38, 9.47, 20.19], [-9.05, 9.59, 23.8], [2.49, 2.69, 23.14], [-2.36, 2.36, 6.78], [0.0, 4.73, 6.65], [0.01, 4.73, 9.99], [-2.36, 2.37, 10.03], [-2.36, 2.36, 13.34], [0.0, 4.72, 13.34], [0.0, 4.72, 16.68], [2.36, 7.08, 16.68], [2.31, 6.98, 19.99], [-0.1, 4.66, 20.11], [-0.45, 4.54, 23.64], [1.98, 6.84, 23.42], [0.52, 4.83, 36.55], [1.73, 3.66, 36.3], [-0.36, 2.96, 35.66], [2.16, 6.95, 35.42], [3.29, 5.75, 34.92], [1.17, 5.04, 34.28], [-1.02, 4.31, 33.84], [0.15, 3.13, 33.37], [-2.01, 2.41, 32.92], [1.51, 3.58, 32.41], [-6.79, 11.84, 31.94], [-0.46, 4.5, 31.48], [-2.62, 3.78, 31.0], [-1.48, 2.59, 30.52], [2.04, 3.76, 30.02], [-0.13, 3.04, 29.57], [1.03, 1.85, 29.11], [-2.07, 3.97, 28.61], [1.45, 5.14, 28.15], [1.68, 6.79, 27.69], [0.45, 3.25, 27.25], [-1.63, 2.54, 26.6], [-0.49, 1.35, 26.28], [2.05, 5.39, 25.92], [-0.42, 7.66, 36.55], [0.79, 6.49, 36.3], [-1.31, 5.79, 35.66], [-3.51, 5.06, 35.42], [-2.38, 3.86, 34.92], [0.22, 7.88, 34.28], [-1.97, 7.15, 33.84], [-0.8, 5.96, 33.37], [-2.96, 5.24, 32.92], [0.56, 6.42, 32.41], [1.71, 5.22, 31.94], [-1.4, 7.34, 31.48], [-3.56, 6.62, 31.0], [-2.42, 5.42, 30.52], [1.09, 6.6, 30.03], [-1.07, 5.88, 29.57], [0.08, 4.69, 29.1], [-3.02, 6.8, 28.62], [0.5, 7.98, 28.14], [-3.99, 4.92, 27.66], [-0.5, 6.07, 27.25], [-2.59, 5.38, 26.55], [-1.45, 4.18, 26.29], [1.12, 8.16, 25.91], [-1.37, 10.49, 36.55], [-0.16, 9.32, 36.3], [-2.25, 8.63, 35.66], [-4.45, 7.89, 35.42], [-3.32, 6.7, 34.92], [-5.44, 5.99, 34.28], [-2.91, 9.98, 33.84], [-1.74, 8.8, 33.37], [-3.9, 8.08, 32.92], [-0.38, 9.25, 32.41], [0.77, 8.06, 31.94], [-2.35, 10.17, 31.48], [-4.51, 9.45, 30.99], [-3.37, 8.26, 30.52], [-4.58, 4.71, 30.02], [-2.02, 8.71, 29.56], [-0.86, 7.52, 29.1], [-3.97, 9.62, 28.6], [-5.17, 6.08, 28.12], [-4.94, 7.71, 27.65], [-1.44, 8.9, 27.22], [-3.55, 8.18, 26.51], [-2.38, 7.01, 26.27], [-4.55, 6.27, 25.81], [-7.04, 8.6, 36.55], [-5.83, 7.43, 36.3], [-3.2, 11.46, 35.66], [-5.4, 10.73, 35.42], [-4.27, 9.53, 34.92], [-6.39, 8.82, 34.28], [-3.86, 12.82, 33.84], [-2.69, 11.63, 33.37], [-4.84, 10.91, 32.92], [-6.05, 7.36, 32.41], [-4.9, 6.17, 31.94], [-8.02, 8.28, 31.48], [-5.45, 12.28, 31.0], [-4.31, 11.09, 30.52], [-5.52, 7.53, 30.02], [-2.97, 11.53, 29.57], [-1.81, 10.34, 29.09], [-4.92, 12.46, 28.6], [-6.11, 8.9, 28.15], [-5.89, 10.56, 27.67], [-2.42, 11.7, 27.27], [-4.49, 11.01, 26.42], [-3.36, 9.81, 26.25], [-5.6, 9.07, 25.94], [1.46, 1.99, 36.55], [-6.77, 10.27, 36.3], [-8.86, 9.57, 35.66], [3.1, 4.11, 35.42], [-5.21, 12.36, 34.92], [2.11, 2.21, 34.28], [-0.08, 1.48, 33.84], [-8.35, 9.74, 33.37], [3.66, 4.3, 32.92], [-7.0, 10.19, 32.41], [-5.85, 9.0, 31.94], [0.49, 1.67, 31.48], [3.05, 5.67, 31.0], [4.19, 4.47, 30.52], [-6.47, 10.37, 30.03], [-8.63, 9.65, 29.57], [-7.48, 8.45, 29.1], [-1.13, 1.13, 28.6], [-7.06, 11.74, 28.14], [2.62, 3.95, 27.66], [-8.07, 9.83, 27.26], [4.01, 4.42, 26.49], [-4.3, 12.66, 26.27], [-6.5, 11.91, 25.88]], "relaxed_positions_A": [[-2.36, 7.09, 6.78], [-4.72, 4.73, 6.65], [-4.72, 4.73, 9.99], [-2.36, 7.09, 10.03], [-2.36, 7.08, 13.34], [-4.72, 4.72, 13.34], [0.0, 9.45, 16.68], [-2.36, 7.08, 16.68], [-2.46, 6.98, 19.97], [-0.08, 9.36, 19.87], [-0.39, 9.13, 23.01], [-2.77, 6.85, 23.23], [-7.08, 7.09, 6.78], [-4.72, 9.45, 6.65], [-4.72, 9.45, 9.99], [-7.08, 7.09, 10.03], [-7.08, 7.08, 13.34], [-4.72, 9.45, 13.34], [-4.72, 9.45, 16.68], [-7.08, 7.08, 16.68], [-6.94, 7.25, 19.99], [-4.58, 9.59, 19.95], [-4.34, 10.0, 23.18], [-6.45, 7.44, 23.61], [-7.08, 11.81, 6.78], [-9.44, 9.45, 6.65], [-9.44, 9.45, 9.99], [2.36, 2.37, 10.03], [2.36, 2.36, 13.34], [0.0, 0.0, 13.34], [0.0, 0.0, 16.68], [2.36, 2.36, 16.68], [2.39, 2.43, 19.95], [-9.36, 9.49, 20.13], [-9.07, 9.58, 23.78], [2.52, 2.66, 23.11], [-2.36, 2.36, 6.78], [0.0, 4.73, 6.65], [0.01, 4.73, 9.99], [-2.36, 2.37, 10.03], [-2.36, 2.36, 13.34], [0.0, 4.72, 13.34], [0.0, 4.72, 16.68], [2.36, 7.08, 16.68], [2.32, 6.98, 20.01], [-0.09, 4.66, 20.07], [-0.42, 4.51, 23.63], [1.96, 6.84, 23.45], [0.47, 4.81, 36.62], [1.68, 3.64, 36.37], [-0.41, 2.94, 35.73], [2.11, 6.93, 35.49], [3.24, 5.73, 34.99], [1.12, 5.02, 34.35], [-1.07, 4.3, 33.91], [0.1, 3.11, 33.44], [-2.06, 2.39, 32.99], [1.46, 3.56, 32.48], [-6.84, 11.82, 32.01], [-0.51, 4.48, 31.55], [-2.65, 3.77, 31.06], [-1.5, 2.57, 30.56], [2.01, 3.75, 30.09], [-0.14, 3.03, 29.62], [1.02, 1.84, 29.14], [-2.08, 3.96, 28.66], [1.44, 5.13, 28.18], [1.67, 6.79, 27.71], [0.44, 3.24, 27.29], [-1.61, 2.54, 26.59], [-0.48, 1.35, 26.3], [2.07, 5.38, 25.96], [-0.47, 7.64, 36.62], [0.74, 6.47, 36.37], [-1.35, 5.77, 35.73], [-3.56, 5.04, 35.49], [-2.43, 3.84, 34.99], [0.18, 7.86, 34.35], [-2.01, 7.13, 33.91], [-0.84, 5.95, 33.44], [-3.0, 5.22, 32.99], [0.51, 6.4, 32.48], [1.66, 5.21, 32.01], [-1.45, 7.32, 31.55], [-3.6, 6.6, 31.06], [-2.45, 5.41, 30.57], [1.06, 6.58, 30.09], [-1.09, 5.87, 29.62], [0.07, 4.68, 29.15], [-3.04, 6.79, 28.69], [0.5, 7.98, 28.17], [-4.0, 4.91, 27.68], [-0.52, 6.07, 27.31], [-2.58, 5.38, 26.56], [-1.45, 4.18, 26.33], [1.13, 8.16, 25.93], [-1.42, 10.47, 36.62], [-0.21, 9.3, 36.37], [-2.3, 8.61, 35.73], [-4.5, 7.87, 35.49], [-3.37, 6.68, 34.99], [-5.49, 5.97, 34.35], [-2.96, 9.96, 33.91], [-1.79, 8.78, 33.44], [-3.95, 8.06, 32.99], [-0.43, 9.23, 32.48], [0.72, 8.04, 32.01], [-2.4, 10.15, 31.55], [-4.54, 9.44, 31.06], [-3.4, 8.25, 30.57], [-4.61, 4.69, 30.1], [-2.03, 8.7, 29.62], [-0.88, 7.52, 29.14], [-3.98, 9.61, 28.65], [-5.17, 6.07, 28.15], [-4.95, 7.7, 27.67], [-1.45, 8.89, 27.26], [-3.53, 8.19, 26.52], [-2.37, 7.01, 26.3], [-4.53, 6.29, 25.81], [-7.08, 8.59, 36.62], [-5.87, 7.42, 36.37], [-3.24, 11.44, 35.73], [-5.45, 10.71, 35.49], [-4.31, 9.51, 34.99], [-6.44, 8.8, 34.35], [-3.9, 12.8, 33.91], [-2.73, 11.61, 33.44], [-4.89, 10.89, 32.99], [-6.1, 7.34, 32.48], [-4.95, 6.15, 32.01], [-8.06, 8.26, 31.55], [-5.49, 12.27, 31.06], [-4.34, 11.07, 30.57], [-5.55, 7.53, 30.09], [-2.98, 11.52, 29.62], [-1.82, 10.34, 29.14], [-4.93, 12.45, 28.66], [-6.12, 8.9, 28.18], [-5.88, 10.56, 27.69], [-2.43, 11.68, 27.32], [-4.46, 11.02, 26.33], [-3.34, 9.81, 26.26], [-5.58, 9.07, 25.97], [1.42, 1.97, 36.62], [-6.82, 10.25, 36.37], [-8.91, 9.55, 35.73], [3.05, 4.1, 35.49], [-5.26, 12.34, 34.99], [2.07, 2.19, 34.35], [-0.12, 1.46, 33.91], [-8.4, 9.72, 33.44], [3.61, 4.28, 32.99], [-7.04, 10.18, 32.48], [-5.89, 8.98, 32.01], [0.44, 1.65, 31.55], [3.01, 5.66, 31.06], [4.16, 4.46, 30.57], [-6.5, 10.36, 30.1], [-8.64, 9.64, 29.62], [-7.49, 8.45, 29.14], [-1.14, 1.12, 28.65], [-7.06, 11.74, 28.16], [2.62, 3.94, 27.69], [-8.07, 9.82, 27.3], [4.03, 4.41, 26.52], [-4.28, 12.67, 26.29], [-6.48, 11.92, 25.86]], "largest_force_eV_per_A": 0.059}, "run_times": ["structure search with the learned potential PET-MAD and D3 (168 atoms): 290 s on 16 vCPUs (AMD EPYC).", "r²SCAN+rVV10 potentials and edges of a bulk crystal in our DFT code (2 atoms): 7 s on 16 vCPUs (AMD EPYC).", "HSE06 band edges of a bulk crystal in our DFT code (2 atoms): 7 s on 16 vCPUs (AMD EPYC).", "r²SCAN+rVV10 relaxation of a slab in our DFT code, 6 runs (48 to 168 atoms): 35 to 1,053 s each on 16 vCPUs (AMD EPYC, Intel Xeon).", "r²SCAN+rVV10 single point of a slab in our DFT code, 2 runs (168 atoms): 351 to 395 s each on 60 vCPUs (AMD EPYC).", "r²SCAN+rVV10 single point of a slab in our DFT code, 3 runs (48 to 120 atoms): 62 to 70 s each on 16 vCPUs (AMD EPYC)."]}